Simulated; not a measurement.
{"material": "Pm-3m LaSn₃(110) on F-43m CdS(110)", "family": "metals on semiconductors and insulators", "design": {"substrate": "CdS F-43m", "film": "LaSn3", "fit": 1}, "method": "One abrupt interface between two stoichiometric slabs in vacuum, at 0 K, with the film strained to the substrate. Indices are on the axes of each space group's standard setting. Each crystal was relaxed beforehand in r²SCAN+rVV10 in VASP. The learned potential PET-MAD ranked its faces and endings, and with D3 chose the arrangement, and but for magnetic metals and some other magnets set the film's thinning and inner displacements and each slab's far face, which DFT holds as they are. r²SCAN+rVV10 in our DFT code (PAW, 480 eV, dipole correction) relaxed up to 6 Å on each side of the interface, and the same atoms of each slab alone, for up to three pairs of endings. The values are those of the pair with the highest work of separation less the cost of its two cuts, which is the potential's less what the bare slabs gain in DFT. Band edges are those of the unstrained bulk crystals in HSE06, plus any spin–orbit shift from r²SCAN in VASP, lined up by the atoms' potentials in each slab's middle, and followed to the interface along any field there.", "check_against_measurements": {"summary": "The barriers were compared with published measurements on 249 pairs, whatever face was measured and with a pair's two barriers related by its measured gap, and were 0.45 eV off for electrons and 0.53 for holes (root mean square), with the largest misses on wide gaps. Their differences between two substrates under one metal beat predicting none, though for electrons only narrowly without the gaps of over 5 eV, but those between two metals on one substrate didn't: they were 0.44 eV off against 0.38, though 70% of those measured at 0.2 eV or more had the right sign. The works were compared with those of 62 pairs, mostly from liquid drops on ceramics or glass and then raised by 28% (the median by which the solid metals' calculated surface energies exceed their liquids' measured surface tensions), and were 0.76 J/m² too high on average, most of all on nitrides, SiC and diamond, and their differences were worse than predicting none (1.04 against 0.54 J/m²). The dipole is unchecked. Where two metals' barriers were calculated to differ by 0.65 eV or more, the measured difference was typically a third of that, so a ranking of metals is the calculation's, and may not hold in real contacts. The 25 electron barriers that were calculated at 0.6 eV or less, with 1.5 eV or more for holes, were 0.5 eV too low on average. About a fifth of the library was added after this comparison: most of its magnets, ordered alloys and semimetals, every crystal of over 24 atoms, and those with Pr, Nd or a noble gas. Eleven electron barriers with those metals, seven of them Cr's, were then 0.77 eV off, or 0.43 without Cr on BN, which was 2.2 eV too low. Three more were stopped unfinished.", "properties": {"electron barrier": {"bar": "missed, with an error in a change of substrate of 0.63 eV, against a bar of 0.40 and 1.31 for predicting no change", "least_change_taken_as_resolved": "0.65 eV"}, "hole barrier": {"bar": "missed, with an error in a change of substrate of 0.80 eV, against a bar of 0.40 and 1.71 for predicting no change", "least_change_taken_as_resolved": "0.8 eV"}}, "failed": {"a barrier's change between two metals on one substrate": "an error of 0.44 eV, against a bar of 0.40 and 0.38 for predicting no change", "work of separation": "an error in a change of 1.04 J/m², against a bar of 0.45 and 0.54 for predicting no change"}}, "known_limit": "Against measurements of liquid metals on crystals with a gap, this method's works of separation did worse than predicting no change. They are those of ideal, clean faces, and can be many times the measured ones, above all on diamond, SiC and nitrides. Our DFT code often warns that a k-mesh, which is shifted off Γ, lacks the crystal's symmetry. For 107 bulk crystals with that warning, the HSE06 gaps were within 0.1 eV of VASP's. Its effect on the slabs is untested.", "warnings": ["Nothing tests how far the two crystals would react in time, or whether this interface could be grown. Other faces, endings or oxygen contents can give very different values."], "caution": "Some of these results are doubtful; see the notes after them.", "substrate": {"formula": "CdS", "space_group": "F-43m", "lattice_lengths_A": [5.862, 5.862, 5.862], "face": "(110)", "cells_in_the_ending": 1, "outer_planes_before_relaxing": "CdS, CdS at 2.1 Å", "on_the_relaxed_bare_face": "each element's outermost atom lies at a depth of 0.0 Å for S and 0.7 Å for Cd", "hse06_gap_eV": 2.11, "r2scan_rvv10_gap_without_spin_orbit_coupling_eV": 1.5, "spin_orbit_coupling_included": true, "bare_ionisation_energy_eV": 6.69, "bare_electron_affinity_eV": 4.58}, "film": {"formula": "LaSn3", "space_group": "Pm-3m", "lattice_lengths_A": [4.781, 4.781, 4.781], "face": "(110)", "cells_in_the_ending": 1, "outer_planes_before_relaxing": "LaSn, Sn₂ at 1.7 Å", "on_the_relaxed_bare_face": "each element's outermost atom lies at a depth of 0.0 Å for Sn and 0.3 Å for La", "note": "The lattice lengths are the unstrained crystal's, and the bare levels the strained film's.", "bare_work_function_eV": 3.34}, "fit": "3 cells of LaSn₃(110) on 4 of CdS(110), with [1-11] along [1-10], in 97.2 Å² and 136 atoms; the film is strained by +0.1% and +0.1% in the plane and +0.1% along its normal", "values": {"electron_barrier_eV": 0.15, "hole_barrier_eV": 1.96, "work_of_separation_J_per_m2": 0.94, "shortest_distance_across_A": 2.75, "interface_dipole_eV": -1.4}, "standard_errors": {"electron_barrier_eV": 0.2, "hole_barrier_eV": 0.2, "interface_dipole_eV": 0.2}, "definitions": {"electron_barrier_eV": "The substrate's conduction edge less the Fermi level.", "hole_barrier_eV": "The Fermi level less the substrate's valence edge.", "work_of_separation_J_per_m2": "The energy to part the interface into two relaxed slabs, with the film still strained.", "shortest_distance_across_A": "The shortest distance between an atom of the substrate and one of the film.", "interface_dipole_eV": "How far joining raises the film's levels against the substrate's, from where a common vacuum level puts them.", "standard_errors": "Rough allowances for tied endings, a field in a slab, charge in r²SCAN's bands or a semimetal's gap on the k-mesh. They aren't statistical, and leave out the method's own error."}, "search": ["the learned potential PET-MAD, with D3's dispersion, relaxed 32 placings of 3 pairs of endings, and has a work of separation of 0.95 J/m² for this one", "CdS ends, before relaxing and in one cell of its face, in CdS, CdS at 2.1 Å", "LaSn₃ ends, before relaxing and in one cell of its face, in LaSn, Sn₂ at 1.7 Å"], "other_endings": ["in the same DFT with LaSn₃ ending in Sn, LaSn at 1.7 Å (the cut goes through a plane of Sn₂, and leaves it partly filled, with Sn), which ranks 0.26 J/m² behind: electron barrier 0.20 eV, hole barrier 1.91 eV, dipole −0.64 eV and work of separation 0.71 J/m², with a bare work function of 4.15 eV for LaSn₃ and Sn–S nearest across (its joined cell's furthest atom, of Sn, moved 2.92 Å; less sure, for charge in r²SCAN's own bands and a rearranged joined cell)", "in the same DFT with LaSn₃ ending in Sn₂, LaSn at 1.7 Å, which ranks 0.38 J/m² behind: electron barrier 0.33 eV, hole barrier 1.78 eV, dipole −0.64 eV and work of separation 0.56 J/m², with a bare work function of 4.27 eV for LaSn₃ and Sn–S nearest across (its joined cell's furthest atom, of Sn, moved 0.50 Å)"], "bonding": "shortest distance across 2.75 Å (La–S, the film's atom first); contacts within 1.17 times their covalent radii and 0.7 Å of both atoms' shortest: La–S 5.1 per nm² at 2.75–3.38 Å, Sn–Cd 4.1 per nm² at 2.80–3.08 Å, La–Cd 3.1 per nm² at 3.31–3.56 Å", "structure": {"cell_A": [[8.29, 0.0, 0.0], [0.0, 11.724, 0.0], [0.0, 0.0, 48.0]], "symbols": "Cd S Cd S Cd S Cd S Cd S Cd S Cd S Cd S Cd S Cd S Cd S Cd S Cd S Cd S Cd S Cd S Cd S Cd S Cd S Cd S Cd S Cd S Cd S Cd S Cd S Cd S Cd S Cd S Cd S Cd S Cd S Cd S Cd S Cd S Cd S Cd S Cd S Cd S Cd S Cd S Cd S Cd S Cd S Cd S Sn Sn La Sn Sn Sn La Sn Sn Sn La Sn Sn Sn La Sn Sn Sn La Sn Sn Sn La Sn Sn Sn La Sn Sn Sn La Sn Sn Sn La Sn Sn Sn La Sn Sn Sn La Sn Sn Sn La Sn", "substrate_atoms": 88, "positions_from_the_learned_potential_A": [[0.01, 0.44, 7.4], [2.08, 1.59, 6.76], [2.08, 2.96, 8.85], [0.01, 4.42, 9.02], [0.0, 0.05, 11.09], [2.08, 1.51, 10.99], [2.07, 2.93, 13.1], [0.0, 4.4, 13.1], [0.0, 0.0, 15.17], [2.07, 1.47, 15.17], [2.07, 2.93, 17.24], [0.0, 4.4, 17.24], [0.0, 0.0, 19.31], [2.07, 1.47, 19.31], [2.07, 2.93, 21.39], [0.0, 4.4, 21.39], [0.05, 0.07, 23.37], [2.08, 1.56, 23.5], [1.93, 3.21, 25.44], [8.09, 4.54, 25.73], [0.3, 11.28, 27.55], [1.77, 1.71, 27.48], [0.01, 6.3, 7.4], [2.08, 7.45, 6.76], [2.08, 8.83, 8.85], [0.01, 10.28, 9.02], [0.0, 5.91, 11.09], [2.08, 7.37, 10.99], [2.07, 8.79, 13.1], [0.0, 10.26, 13.1], [0.0, 5.86, 15.17], [2.07, 7.33, 15.17], [2.07, 8.79, 17.24], [0.0, 10.26, 17.24], [0.0, 5.86, 19.31], [2.07, 7.33, 19.31], [2.07, 8.79, 21.39], [0.0, 10.26, 21.39], [8.21, 5.83, 23.49], [2.06, 7.22, 23.39], [2.16, 8.71, 25.4], [0.11, 10.18, 25.33], [8.11, 5.98, 27.94], [2.18, 7.07, 27.34], [4.15, 0.44, 7.4], [6.23, 1.59, 6.76], [6.22, 2.96, 8.85], [4.15, 4.42, 9.02], [4.15, 0.05, 11.09], [6.22, 1.51, 10.99], [6.22, 2.93, 13.1], [4.15, 4.4, 13.1], [4.15, 0.0, 15.17], [6.22, 1.47, 15.17], [6.22, 2.93, 17.24], [4.15, 4.4, 17.24], [4.15, 0.0, 19.31], [6.22, 1.47, 19.31], [6.22, 2.93, 21.39], [4.15, 4.4, 21.39], [4.13, 0.07, 23.39], [6.24, 1.47, 23.49], [6.32, 2.71, 25.69], [4.25, 4.23, 25.43], [3.88, 0.23, 27.39], [6.37, 1.04, 27.7], [4.15, 6.3, 7.4], [6.23, 7.45, 6.76], [6.22, 8.83, 8.85], [4.15, 10.28, 9.02], [4.15, 5.91, 11.09], [6.22, 7.37, 10.99], [6.22, 8.79, 13.1], [4.15, 10.26, 13.1], [4.15, 5.86, 15.17], [6.22, 7.33, 15.17], [6.22, 8.79, 17.24], [4.15, 10.26, 17.24], [4.15, 5.86, 19.31], [6.22, 7.33, 19.31], [6.22, 8.79, 21.39], [4.15, 10.26, 21.39], [4.18, 5.83, 23.43], [6.19, 7.36, 23.49], [6.24, 8.9, 25.48], [4.11, 10.34, 25.49], [4.54, 5.84, 27.3], [6.18, 7.78, 27.73], [8.17, 11.4, 41.22], [3.05, 9.17, 41.24], [0.08, 8.33, 39.7], [5.61, 10.28, 39.84], [2.82, 9.33, 38.03], [0.12, 11.24, 38.02], [5.61, 10.29, 36.4], [0.08, 8.33, 36.4], [0.08, 11.26, 34.71], [2.84, 9.31, 34.71], [0.09, 8.28, 32.97], [5.69, 10.35, 33.06], [3.08, 9.3, 31.57], [8.26, 11.42, 31.54], [5.81, 10.19, 29.67], [0.67, 9.24, 29.61], [2.64, 3.59, 41.22], [5.82, 1.35, 41.24], [2.85, 0.52, 39.7], [0.08, 2.47, 39.84], [5.58, 1.51, 38.03], [2.88, 3.43, 38.02], [0.08, 2.47, 36.4], [2.84, 0.52, 36.4], [2.84, 3.45, 34.71], [5.61, 1.49, 34.71], [2.81, 0.58, 33.18], [0.08, 2.6, 32.99], [5.47, 1.5, 31.38], [2.77, 3.46, 31.36], [8.18, 2.43, 29.61], [2.8, 0.03, 30.0], [5.4, 7.49, 41.22], [0.29, 5.26, 41.24], [5.61, 4.42, 39.7], [2.84, 6.38, 39.84], [0.05, 5.42, 38.03], [5.64, 7.34, 38.02], [2.84, 6.38, 36.4], [5.61, 4.42, 36.4], [5.61, 7.36, 34.71], [0.08, 5.4, 34.71], [5.61, 4.42, 33.1], [2.78, 6.21, 33.17], [8.06, 5.46, 30.96], [5.61, 7.29, 31.4], [2.69, 6.48, 29.99], [5.38, 4.41, 29.72]], "relaxed_positions_A": [[0.01, 0.44, 7.4], [2.08, 1.59, 6.76], [2.08, 2.96, 8.85], [0.01, 4.42, 9.02], [0.0, 0.05, 11.09], [2.08, 1.51, 10.99], [2.07, 2.93, 13.1], [0.0, 4.4, 13.1], [0.0, 0.0, 15.17], [2.07, 1.47, 15.17], [2.07, 2.93, 17.24], [0.0, 4.4, 17.24], [0.0, 0.0, 19.31], [2.07, 1.47, 19.31], [2.07, 2.93, 21.39], [0.0, 4.4, 21.39], [0.06, 0.06, 23.4], [2.07, 1.57, 23.5], [1.91, 3.23, 25.46], [8.07, 4.56, 25.74], [0.27, 11.27, 27.54], [1.76, 1.71, 27.46], [0.01, 6.3, 7.4], [2.08, 7.45, 6.76], [2.08, 8.83, 8.85], [0.01, 10.28, 9.02], [0.0, 5.91, 11.09], [2.08, 7.37, 10.99], [2.07, 8.79, 13.1], [0.0, 10.26, 13.1], [0.0, 5.86, 15.17], [2.07, 7.33, 15.17], [2.07, 8.79, 17.24], [0.0, 10.26, 17.24], [0.0, 5.86, 19.31], [2.07, 7.33, 19.31], [2.07, 8.79, 21.39], [0.0, 10.26, 21.39], [8.21, 5.83, 23.51], [2.06, 7.21, 23.38], [2.16, 8.68, 25.43], [0.1, 10.14, 25.32], [8.07, 6.0, 28.02], [2.18, 6.98, 27.31], [4.15, 0.44, 7.4], [6.23, 1.59, 6.76], [6.22, 2.96, 8.85], [4.15, 4.42, 9.02], [4.15, 0.05, 11.09], [6.22, 1.51, 10.99], [6.22, 2.93, 13.1], [4.15, 4.4, 13.1], [4.15, 0.0, 15.17], [6.22, 1.47, 15.17], [6.22, 2.93, 17.24], [4.15, 4.4, 17.24], [4.15, 0.0, 19.31], [6.22, 1.47, 19.31], [6.22, 2.93, 21.39], [4.15, 4.4, 21.39], [4.12, 0.06, 23.41], [6.25, 1.45, 23.46], [6.34, 2.69, 25.67], [4.25, 4.21, 25.4], [3.89, 0.2, 27.43], [6.38, 1.07, 27.7], [4.15, 6.3, 7.4], [6.23, 7.45, 6.76], [6.22, 8.83, 8.85], [4.15, 10.28, 9.02], [4.15, 5.91, 11.09], [6.22, 7.37, 10.99], [6.22, 8.79, 13.1], [4.15, 10.26, 13.1], [4.15, 5.86, 15.17], [6.22, 7.33, 15.17], [6.22, 8.79, 17.24], [4.15, 10.26, 17.24], [4.15, 5.86, 19.31], [6.22, 7.33, 19.31], [6.22, 8.79, 21.39], [4.15, 10.26, 21.39], [4.18, 5.83, 23.45], [6.18, 7.35, 23.48], [6.22, 8.87, 25.51], [4.1, 10.32, 25.49], [4.56, 5.76, 27.31], [6.12, 7.78, 27.77], [8.17, 11.43, 41.28], [3.06, 9.2, 41.3], [0.09, 8.36, 39.77], [5.61, 10.31, 39.9], [2.82, 9.36, 38.09], [0.12, 11.27, 38.08], [5.61, 10.31, 36.46], [0.09, 8.36, 36.46], [0.09, 11.29, 34.77], [2.85, 9.34, 34.77], [0.12, 8.3, 33.05], [5.67, 10.36, 33.15], [3.05, 9.33, 31.61], [8.25, 11.41, 31.61], [5.76, 10.17, 29.74], [0.67, 9.26, 29.63], [2.65, 3.61, 41.28], [5.82, 1.38, 41.3], [2.85, 0.54, 39.77], [0.09, 2.49, 39.9], [5.59, 1.54, 38.09], [2.88, 3.45, 38.08], [0.09, 2.5, 36.46], [2.85, 0.54, 36.46], [2.85, 3.47, 34.77], [5.61, 1.52, 34.77], [2.82, 0.63, 33.19], [0.05, 2.57, 33.03], [5.48, 1.53, 31.4], [2.78, 3.51, 31.37], [8.24, 2.41, 29.63], [2.75, 0.05, 29.98], [5.41, 7.52, 41.28], [0.3, 5.29, 41.3], [5.62, 4.45, 39.77], [2.85, 6.4, 39.9], [0.06, 5.45, 38.09], [5.65, 7.36, 38.08], [2.85, 6.4, 36.46], [5.61, 4.45, 36.46], [5.61, 7.38, 34.77], [0.09, 5.43, 34.77], [5.62, 4.45, 33.17], [2.8, 6.27, 33.18], [8.17, 5.46, 31.05], [5.65, 7.31, 31.44], [2.76, 6.55, 29.97], [5.42, 4.41, 29.78]], "largest_force_eV_per_A": 0.02}, "notes_on_the_results": {"warnings": ["The Fermi level has reached r²SCAN's own conduction band, whose carriers hold it back, so the barriers are less sure. The edges are read just behind the relaxed atoms."]}, "run_times": ["structure search with the learned potential PET-MAD and D3 (136 atoms): 191 s on 16 vCPUs (AMD EPYC).", "r²SCAN+rVV10 potentials and edges of a bulk crystal in our DFT code (2 atoms): 13 s on 16 vCPUs (Intel Xeon).", "HSE06 band edges of a bulk crystal in our DFT code (2 atoms): 7 s on 16 vCPUs (Intel Xeon).", "r²SCAN+rVV10 relaxation of a slab in our DFT code, 7 runs (48 to 136 atoms): 43 to 727 s each on 16 vCPUs (AMD EPYC, Intel Xeon).", "r²SCAN+rVV10 single point of a slab in our DFT code, 3 runs (136 atoms): 198 to 291 s each on 60 vCPUs (Intel Xeon).", "r²SCAN+rVV10 single point of a slab in our DFT code, 4 runs (48 to 88 atoms): 56 to 116 s each on 16 vCPUs (AMD EPYC, Intel Xeon)."]}